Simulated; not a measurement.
{"series": "Adsorption of the methylaluminium chlorides on bare amorphous HfO₂", "what_changes": "the number of Cl", "about": "These values are gathered from the members' own records, and the series may have further members that aren't given here. A pair of members is compared in the methods that have both. The methods disagree on it if two put it in opposite orders, each by more than any stated margin, and it's otherwise too close to tell if one is within that margin. Signs are counted likewise. A percentage is null where the mean size is within the margin. Agreement between methods doesn't show that they're right.", "quantities": [{"quantity": "adsorption energy, in eV", "methods_and_checks": ["Plane-wave PAW DFT, with one adsorbate in a periodic slab's cell. A learned potential proposed the poses, r²SCAN+rVV10 relaxed the best, and the other functionals took its lowest structure, which they relaxed again on metals and left as it was elsewhere, so another form may be lower in them. Each value is for the lowest structure found in which the adsorbate stays whole, counted from the clean slab and the free adsorbate, and is negative for binding. A member that reacted in every start, or in effect in its lowest structure, is missing. Reactions weren't searched for and no barrier was calculated, so a member with no remark on a lower product may be only metastable too. Members can also differ in their cell, as each one's coverage shows, and unlike surfaces in their slab's thickness and in how fully they're ended."], "members": [{"member": "AlMe3", "note": "0.8 per nm²; C bonded to the surface's Hf at 2.43 Å, reaching below the outermost atoms; counted from the monomer, though its vapour can be largely dimers; its class is unchecked against measurements", "r²SCAN+rVV10": -2.53, "rev-vdW-DF2": -2.03, "RPBE-D3": -1.89, "HSE06-D3": -2.58, "ωB97M-V": -2.6}, {"member": "AlMe2Cl", "note": "0.8 per nm²; Cl bonded to the surface's Hf at 2.52 Å; counted from the monomer, though its vapour can be largely dimers; its class is unchecked against measurements", "r²SCAN+rVV10": -3.27, "rev-vdW-DF2": -2.89, "RPBE-D3": -2.69, "HSE06-D3": -3.41, "ωB97M-V": -3.36}, {"member": "AlCl3", "note": "0.8 per nm²; Al bonded to the surface's O at 1.73 Å; counted from the monomer, though its vapour can be largely dimers; its class is unchecked against measurements", "r²SCAN+rVV10": -3.71, "rev-vdW-DF2": -3.28, "RPBE-D3": -3.03, "HSE06-D3": -3.87, "ωB97M-V": -3.79}], "agreement": {"margin": 0.05, "all methods": {"on_each_member's_sign": {"agree": 3, "disagree": 0}, "on_each_pair's_order": {"agree": 3, "disagree": 0}}, "rev-vdW-DF2 against r²SCAN+rVV10": {"on_each_member's_sign": {"agree": 3, "disagree": 0}, "on_each_pair's_order": {"agree": 3, "disagree": 0}, "mean_difference": 0.437, "mean_absolute_difference_as_percent_of_the_mean_size": 13.8, "mean_absolute_difference_in_changes_between_members_as_percent_of_their_mean_size": 10.2}, "RPBE-D3 against r²SCAN+rVV10": {"on_each_member's_sign": {"agree": 3, "disagree": 0}, "on_each_pair's_order": {"agree": 3, "disagree": 0}, "mean_difference": 0.633, "mean_absolute_difference_as_percent_of_the_mean_size": 20.0, "mean_absolute_difference_in_changes_between_members_as_percent_of_their_mean_size": 8.5}, "HSE06-D3 against r²SCAN+rVV10": {"on_each_member's_sign": {"agree": 3, "disagree": 0}, "on_each_pair's_order": {"agree": 3, "disagree": 0}, "mean_difference": -0.117, "mean_absolute_difference_as_percent_of_the_mean_size": 3.7, "mean_absolute_difference_in_changes_between_members_as_percent_of_their_mean_size": 9.3}, "ωB97M-V against r²SCAN+rVV10": {"on_each_member's_sign": {"agree": 3, "disagree": 0}, "on_each_pair's_order": {"agree": 3, "disagree": 0}, "mean_difference": -0.08, "mean_absolute_difference_as_percent_of_the_mean_size": 2.5, "mean_absolute_difference_in_changes_between_members_as_percent_of_their_mean_size": 1.7}}}]}